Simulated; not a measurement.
{"material": "Fm-3m K₂S(110) on Pna2₁ MgSiN₂(010)", "family": "junctions of semiconductors and insulators", "design": {"substrate": "MgSiN2", "film": "K2S", "fit": 1}, "method": "One abrupt interface between two stoichiometric slabs in vacuum, at 0 K, with the film strained to the substrate. Indices are on the axes of each space group's standard setting. Each crystal was relaxed beforehand in r²SCAN+rVV10 in VASP. The learned potential PET-MAD ranked its faces and endings, and with D3 chose the arrangement, and but for magnetic metals and some other magnets set the film's thinning and inner displacements and each slab's far face, which DFT holds as they are. r²SCAN+rVV10 in our DFT code (PAW, 480 eV, dipole correction) relaxed up to 6 Å on each side of the interface, and the same atoms of each slab alone, for up to three pairs of endings. The values are those of the pair with the highest work of separation less the cost of its two cuts, which is the potential's less what the bare slabs gain in DFT. Band edges are those of the unstrained bulk crystals in HSE06, plus any spin–orbit shift from r²SCAN in VASP, lined up by the atoms' potentials in each slab's middle, and followed to the interface along any field there.", "check_against_measurements": {"summary": "The valence offsets were compared with published measurements on 103 pairs, whatever face was measured, and the conduction offsets on 40, many of them derived from measured gaps. They were 0.91 and 0.93 eV off (root mean square). Half of the valence offsets were within 0.38 eV, but 19 missed by over 1 eV, and the worst by 3.9 eV. Sorted afterwards, those with a face that is said to be made neutral by a partly filled plane, or with a warning of a field, did no better than predicting no change, and those with a gap of over 6 eV were about 1.2 eV off. The work and the dipole are unchecked. About a fifth of the library was added after this comparison: most of its magnets, ordered alloys and semimetals, every crystal of over 24 atoms, and those with Pr, Nd or a noble gas.", "properties": {"valence offset": {"bar": "missed, with a mean error in a change of 0.92 eV, against a bar of 0.35 and 1.76 for predicting no change", "least_change_taken_as_resolved": "0.95 eV"}, "conduction offset": {"bar": "missed, with a mean error in a change of 0.70 eV, against a bar of 0.35 and 1.42 for predicting no change", "least_change_taken_as_resolved": "0.95 eV"}}}, "known_limit": "Our DFT code often warns that a k-mesh, which is shifted off Γ, lacks the crystal's symmetry. For 107 bulk crystals with that warning, the HSE06 gaps were within 0.1 eV of VASP's. Its effect on the slabs is untested.", "warnings": ["Nothing tests how far the two crystals would react in time, or whether this interface could be grown. Other faces, endings or oxygen contents can give very different values."], "substrate": {"formula": "MgSiN2", "space_group": "Pna2_1", "lattice_lengths_A": [5.261, 6.445, 4.974], "face": "(010)", "cells_in_the_ending": 1, "outer_planes_before_relaxing": "MgSiN, N at 0.4 Å, MgSiN at 1.7 Å, N at 2.0 Å", "on_the_relaxed_bare_face": "each element's outermost atom lies at a depth of 0.0 Å for N, 0.2 Å for Mg and 0.5 Å for Si", "hse06_gap_eV": 5.59, "r2scan_rvv10_gap_without_spin_orbit_coupling_eV": 4.77, "spin_orbit_coupling_included": false, "bare_ionisation_energy_eV": 6.52, "bare_electron_affinity_eV": 0.94}, "film": {"formula": "K2S", "space_group": "Fm-3m", "lattice_lengths_A": [7.365, 7.365, 7.365], "face": "(110)", "cells_in_the_ending": 1, "outer_planes_before_relaxing": "K₂S, K₂S at 2.6 Å", "on_the_relaxed_bare_face": "each element's outermost atom lies at a depth of 0.0 Å for K and 0.2 Å for S", "note": "The lattice lengths are the unstrained crystal's, and the bare levels the strained film's.", "hse06_gap_eV": 3.36, "r2scan_rvv10_gap_without_spin_orbit_coupling_eV": 2.68, "spin_orbit_coupling_included": false, "bare_ionisation_energy_eV": 4.55, "bare_electron_affinity_eV": 1.2}, "fit": "2 cells of K₂S(110) on 3 of MgSiN₂(010), with [1-10] along [100], in 78.5 Å² and 186 atoms; the film is strained by +1.3% and +1.0% in the plane and −0.9% along its normal", "values": {"valence_offset_eV": 1.03, "conduction_offset_eV": -1.2, "work_of_separation_J_per_m2": 0.63, "shortest_distance_across_A": 2.46, "interface_dipole_eV": -0.94, "alignment": "straddling (type I), with the lower conduction edge in K₂S and the higher valence edge in K₂S"}, "standard_errors": {}, "definitions": {"valence_offset_eV": "The film's valence edge less the substrate's.", "conduction_offset_eV": "The film's conduction edge less the substrate's.", "work_of_separation_J_per_m2": "The energy to part the interface into two relaxed slabs, with the film still strained.", "shortest_distance_across_A": "The shortest distance between an atom of the substrate and one of the film.", "interface_dipole_eV": "How far joining raises the film's levels against the substrate's, from where a common vacuum level puts them."}, "search": ["the learned potential PET-MAD, with D3's dispersion, relaxed 32 placings of 2 pairs of endings, and has a work of separation of 0.68 J/m² for this one", "MgSiN₂ ends, before relaxing and in one cell of its face, in MgSiN, N at 0.4 Å, MgSiN at 1.7 Å, N at 2.0 Å", "K₂S ends, before relaxing and in one cell of its face, in K₂S, K₂S at 2.6 Å"], "other_endings": ["in the same DFT with MgSiN₂ ending in another arrangement of the same planes, which ranks 0.10 J/m² behind: valence offset +0.56 eV, conduction offset −1.67 eV, dipole −1.39 eV and work of separation 0.70 J/m², with a bare ionisation energy of 6.50 eV for MgSiN₂ and S–Mg nearest across (its joined cell's furthest atom, of Mg, moved 0.50 Å)"], "bonding": "shortest distance across 2.46 Å (S–Mg, the film's atom first); contacts within 1.17 times their covalent radii and 0.7 Å of both atoms' shortest: S–Mg 2.5 per nm² at 2.46–2.49 Å, K–N 5.1 per nm² at 2.92–3.19 Å, K–Si 5.1 per nm² at 3.16–3.62 Å, K–Mg 1.3 per nm² at 3.69 Å", "structure": {"cell_A": [[0.0, 5.261, 0.0], [-14.922, 0.0, 0.0], [0.0, 0.0, 50.4]], "symbols": "N Si Mg N N Mg Si N N Si Mg N N Mg Si N N Si Mg N N Mg Si N N Si Mg N N Mg Si N N Si Mg N N Mg Si N N Si Mg N N Mg Si N N Si Mg N N Mg Si N N Si Mg N N Mg Si N N Si Mg N N Mg Si N N Si Mg N N Mg Si N N Si Mg N N Mg Si N N Si Mg N N Mg Si N N Si Mg N N Mg Si N N Si Mg N N Mg Si N N Si Mg N N Mg Si N N Si Mg N N Mg Si N N Si Mg N N Mg Si N N Si Mg N N Mg Si N K K S K K S K K S K K S K K S K K S K K S K K S K K S K K S K K S K K S K K S K K S", "substrate_atoms": 144, "positions_from_the_learned_potential_A": [[-7.05, 2.1, 7.28], [-7.6, 0.65, 7.77], [-5.03, 2.17, 7.43], [-9.23, 0.27, 7.67], [-6.75, 4.99, 8.9], [-7.47, 3.12, 9.01], [-5.02, 4.89, 9.07], [-9.57, 3.2, 9.25], [-9.57, 0.57, 10.49], [-5.04, 2.27, 10.67], [-7.46, 0.45, 10.73], [-6.77, 2.39, 10.86], [-9.25, 2.89, 12.1], [-4.98, 4.82, 12.28], [-7.53, 3.0, 12.29], [-7.08, 4.69, 12.48], [-7.08, 2.06, 13.7], [-7.53, 0.37, 13.9], [-4.98, 2.19, 13.91], [-9.25, 0.26, 14.09], [-6.77, 5.0, 15.32], [-7.46, 3.07, 15.5], [-5.04, 4.89, 15.51], [-9.57, 3.2, 15.71], [-9.57, 0.57, 16.93], [-5.04, 2.26, 17.12], [-7.46, 0.44, 17.14], [-6.77, 2.37, 17.31], [-9.25, 2.89, 18.54], [-4.98, 4.82, 18.72], [-7.53, 3.0, 18.74], [-7.08, 4.69, 18.93], [-7.08, 2.06, 20.15], [-7.52, 0.37, 20.33], [-4.96, 2.19, 20.36], [-9.25, 0.25, 20.51], [-6.75, 5.01, 21.75], [-7.45, 3.1, 21.85], [-5.03, 4.9, 22.0], [-9.54, 3.21, 22.14], [-9.57, 0.58, 23.28], [-5.01, 2.26, 23.58], [-7.48, 0.51, 23.5], [-6.75, 2.37, 23.7], [-9.29, 2.72, 24.99], [-5.3, 4.76, 25.5], [-7.73, 3.24, 24.73], [-7.44, 4.76, 25.25], [-2.08, 2.1, 7.28], [-2.63, 0.65, 7.77], [-0.06, 2.17, 7.43], [-4.25, 0.27, 7.67], [-1.77, 4.99, 8.9], [-2.5, 3.12, 9.01], [-0.04, 4.89, 9.07], [-4.6, 3.2, 9.25], [-4.59, 0.57, 10.49], [-0.07, 2.27, 10.67], [-2.48, 0.45, 10.73], [-1.79, 2.39, 10.86], [-4.28, 2.89, 12.1], [-0.0, 4.82, 12.28], [-2.55, 3.0, 12.29], [-2.1, 4.69, 12.48], [-2.1, 2.06, 13.7], [-2.55, 0.37, 13.9], [-0.0, 2.19, 13.91], [-4.28, 0.26, 14.09], [-1.79, 5.0, 15.32], [-2.49, 3.07, 15.5], [-0.06, 4.89, 15.51], [-4.59, 3.2, 15.71], [-4.59, 0.57, 16.93], [-0.06, 2.26, 17.12], [-2.49, 0.44, 17.14], [-1.79, 2.37, 17.31], [-4.28, 2.89, 18.54], [-0.0, 4.82, 18.72], [-2.55, 3.0, 18.74], [-2.1, 4.69, 18.93], [-2.1, 2.06, 20.15], [-2.55, 0.37, 20.36], [-0.02, 2.19, 20.36], [-4.27, 0.25, 20.57], [-1.8, 5.05, 21.82], [-2.46, 3.09, 21.92], [-0.08, 4.93, 22.02], [-4.58, 3.2, 22.17], [-4.65, 0.56, 23.46], [-0.04, 2.29, 23.61], [-2.51, 0.5, 23.71], [-1.78, 2.38, 23.8], [-4.3, 2.94, 25.0], [-14.91, 4.87, 25.52], [-2.67, 3.35, 24.87], [-2.06, 4.73, 25.47], [-12.03, 2.1, 7.28], [-12.57, 0.65, 7.77], [-10.01, 2.17, 7.43], [-14.2, 0.27, 7.67], [-11.72, 4.99, 8.9], [-12.45, 3.12, 9.01], [-9.99, 4.89, 9.07], [-14.54, 3.2, 9.25], [-14.54, 0.57, 10.49], [-10.02, 2.27, 10.67], [-12.43, 0.45, 10.73], [-11.74, 2.39, 10.86], [-14.23, 2.89, 12.1], [-9.95, 4.82, 12.28], [-12.5, 3.0, 12.29], [-12.05, 4.69, 12.48], [-12.05, 2.06, 13.7], [-12.5, 0.37, 13.9], [-9.95, 2.19, 13.91], [-14.23, 0.26, 14.09], [-11.74, 5.0, 15.32], [-12.44, 3.07, 15.5], [-10.01, 4.89, 15.51], [-14.54, 3.2, 15.71], [-14.54, 0.57, 16.93], [-10.01, 2.26, 17.12], [-12.44, 0.44, 17.14], [-11.74, 2.37, 17.31], [-14.23, 2.89, 18.54], [-9.95, 4.82, 18.72], [-12.5, 3.0, 18.74], [-12.05, 4.69, 18.93], [-12.05, 2.06, 20.15], [-12.51, 0.37, 20.34], [-9.95, 2.18, 20.35], [-14.24, 0.26, 20.57], [-11.75, 5.0, 21.75], [-12.49, 3.09, 21.86], [-10.03, 4.88, 21.91], [-14.57, 3.22, 22.17], [-14.55, 0.6, 23.44], [-10.03, 2.22, 23.5], [-12.45, 0.5, 23.59], [-11.74, 2.36, 23.66], [-14.14, 2.97, 24.98], [-9.8, 4.79, 25.06], [-12.53, 3.36, 24.77], [-11.82, 4.74, 25.28], [-4.37, 2.1, 43.12], [-0.33, 2.1, 43.12], [-6.08, 4.73, 42.95], [-0.52, 4.73, 40.52], [-4.18, 4.73, 40.52], [-2.35, 2.1, 40.64], [-4.22, 2.1, 38.0], [-0.47, 2.1, 38.0], [-6.07, 4.73, 38.0], [-0.49, 4.73, 35.42], [-4.2, 4.73, 35.42], [-2.34, 2.1, 35.42], [-4.22, 2.1, 32.84], [-0.47, 2.1, 32.84], [-6.07, 4.73, 32.84], [-0.64, 4.86, 30.42], [-4.04, 4.83, 30.46], [-2.34, 2.22, 30.41], [-4.02, 2.2, 27.78], [-0.62, 2.41, 27.66], [-5.64, 4.86, 27.94], [-11.83, 2.1, 43.12], [-7.79, 2.1, 43.12], [-13.54, 4.73, 42.95], [-7.98, 4.73, 40.52], [-11.64, 4.73, 40.52], [-9.81, 2.1, 40.64], [-11.68, 2.1, 38.0], [-7.93, 2.1, 38.0], [-13.53, 4.73, 38.0], [-7.95, 4.73, 35.42], [-11.66, 4.73, 35.42], [-9.8, 2.1, 35.42], [-11.68, 2.1, 32.84], [-7.93, 2.1, 32.84], [-13.53, 4.73, 32.84], [-7.93, 4.64, 30.21], [-11.79, 4.6, 30.09], [-9.81, 1.98, 30.06], [-11.75, 1.63, 27.29], [-7.7, 1.91, 27.63], [-14.06, 5.06, 27.86]], "relaxed_positions_A": [[-7.05, 2.1, 7.28], [-7.6, 0.65, 7.77], [-5.03, 2.17, 7.43], [-9.23, 0.27, 7.67], [-6.75, 4.99, 8.9], [-7.47, 3.12, 9.01], [-5.02, 4.89, 9.07], [-9.57, 3.2, 9.25], [-9.57, 0.57, 10.49], [-5.04, 2.27, 10.67], [-7.46, 0.45, 10.73], [-6.77, 2.39, 10.86], [-9.25, 2.89, 12.1], [-4.98, 4.82, 12.28], [-7.53, 3.0, 12.29], [-7.08, 4.69, 12.48], [-7.08, 2.06, 13.7], [-7.53, 0.37, 13.9], [-4.98, 2.19, 13.91], [-9.25, 0.26, 14.09], [-6.77, 5.0, 15.32], [-7.46, 3.07, 15.5], [-5.04, 4.89, 15.51], [-9.57, 3.2, 15.71], [-9.57, 0.57, 16.93], [-5.04, 2.26, 17.12], [-7.46, 0.44, 17.14], [-6.77, 2.37, 17.31], [-9.25, 2.89, 18.54], [-4.98, 4.82, 18.72], [-7.53, 3.0, 18.74], [-7.08, 4.69, 18.93], [-7.08, 2.06, 20.15], [-7.52, 0.37, 20.34], [-4.96, 2.19, 20.37], [-9.25, 0.25, 20.51], [-6.75, 5.01, 21.75], [-7.44, 3.1, 21.87], [-5.02, 4.9, 22.01], [-9.54, 3.21, 22.15], [-9.56, 0.57, 23.29], [-5.01, 2.26, 23.59], [-7.47, 0.5, 23.52], [-6.75, 2.37, 23.72], [-9.29, 2.72, 25.01], [-5.3, 4.75, 25.55], [-7.73, 3.24, 24.75], [-7.42, 4.76, 25.26], [-2.08, 2.1, 7.28], [-2.63, 0.65, 7.77], [-0.06, 2.17, 7.43], [-4.25, 0.27, 7.67], [-1.77, 4.99, 8.9], [-2.5, 3.12, 9.01], [-0.04, 4.89, 9.07], [-4.6, 3.2, 9.25], [-4.59, 0.57, 10.49], [-0.07, 2.27, 10.67], [-2.48, 0.45, 10.73], [-1.79, 2.39, 10.86], [-4.28, 2.89, 12.1], [-0.0, 4.82, 12.28], [-2.55, 3.0, 12.29], [-2.1, 4.69, 12.48], [-2.1, 2.06, 13.7], [-2.55, 0.37, 13.9], [-0.0, 2.19, 13.91], [-4.28, 0.26, 14.09], [-1.79, 5.0, 15.32], [-2.49, 3.07, 15.5], [-0.06, 4.89, 15.51], [-4.59, 3.2, 15.71], [-4.59, 0.57, 16.93], [-0.06, 2.26, 17.12], [-2.49, 0.44, 17.14], [-1.79, 2.37, 17.31], [-4.28, 2.89, 18.54], [-0.0, 4.82, 18.72], [-2.55, 3.0, 18.74], [-2.1, 4.69, 18.93], [-2.1, 2.06, 20.15], [-2.55, 0.37, 20.37], [-0.01, 2.19, 20.37], [-4.27, 0.25, 20.56], [-1.81, 5.04, 21.82], [-2.45, 3.08, 21.93], [-0.08, 4.92, 22.03], [-4.57, 3.2, 22.17], [-4.64, 0.56, 23.46], [-0.04, 2.28, 23.62], [-2.51, 0.5, 23.73], [-1.78, 2.38, 23.81], [-4.3, 2.94, 25.01], [-14.9, 4.86, 25.55], [-2.67, 3.35, 24.88], [-2.06, 4.74, 25.47], [-12.03, 2.1, 7.28], [-12.57, 0.65, 7.77], [-10.01, 2.17, 7.43], [-14.2, 0.27, 7.67], [-11.72, 4.99, 8.9], [-12.45, 3.12, 9.01], [-9.99, 4.89, 9.07], [-14.54, 3.2, 9.25], [-14.54, 0.57, 10.49], [-10.02, 2.27, 10.67], [-12.43, 0.45, 10.73], [-11.74, 2.39, 10.86], [-14.23, 2.89, 12.1], [-9.95, 4.82, 12.28], [-12.5, 3.0, 12.29], [-12.05, 4.69, 12.48], [-12.05, 2.06, 13.7], [-12.5, 0.37, 13.9], [-9.95, 2.19, 13.91], [-14.23, 0.26, 14.09], [-11.74, 5.0, 15.32], [-12.44, 3.07, 15.5], [-10.01, 4.89, 15.51], [-14.54, 3.2, 15.71], [-14.54, 0.57, 16.93], [-10.01, 2.26, 17.12], [-12.44, 0.44, 17.14], [-11.74, 2.37, 17.31], [-14.23, 2.89, 18.54], [-9.95, 4.82, 18.72], [-12.5, 3.0, 18.74], [-12.05, 4.69, 18.93], [-12.05, 2.06, 20.15], [-12.51, 0.37, 20.35], [-9.95, 2.18, 20.36], [-14.24, 0.26, 20.57], [-11.75, 5.0, 21.76], [-12.48, 3.09, 21.88], [-10.02, 4.88, 21.93], [-14.57, 3.22, 22.17], [-14.54, 0.59, 23.45], [-10.02, 2.21, 23.52], [-12.45, 0.49, 23.61], [-11.74, 2.36, 23.68], [-14.14, 2.97, 24.98], [-9.79, 4.8, 25.09], [-12.53, 3.35, 24.8], [-11.81, 4.74, 25.29], [-4.38, 2.1, 43.18], [-0.34, 2.1, 43.19], [-6.09, 4.73, 43.01], [-0.52, 4.73, 40.58], [-4.18, 4.73, 40.58], [-2.35, 2.1, 40.7], [-4.23, 2.09, 38.06], [-0.47, 2.09, 38.06], [-6.08, 4.72, 38.06], [-0.5, 4.72, 35.48], [-4.2, 4.72, 35.48], [-2.35, 2.09, 35.48], [-4.23, 2.09, 32.9], [-0.47, 2.09, 32.9], [-6.08, 4.72, 32.9], [-0.63, 4.86, 30.47], [-4.05, 4.82, 30.51], [-2.34, 2.21, 30.45], [-4.01, 2.19, 27.82], [-0.63, 2.4, 27.72], [-5.65, 4.84, 27.98], [-11.84, 2.1, 43.18], [-7.8, 2.1, 43.19], [-13.55, 4.73, 43.01], [-7.98, 4.73, 40.58], [-11.64, 4.73, 40.58], [-9.81, 2.1, 40.7], [-11.69, 2.09, 38.06], [-7.94, 2.09, 38.06], [-13.54, 4.72, 38.06], [-7.96, 4.72, 35.48], [-11.67, 4.72, 35.48], [-9.81, 2.09, 35.48], [-11.69, 2.09, 32.9], [-7.94, 2.09, 32.9], [-13.54, 4.72, 32.9], [-7.92, 4.64, 30.26], [-11.81, 4.61, 30.15], [-9.82, 1.98, 30.08], [-11.77, 1.67, 27.37], [-7.7, 1.93, 27.66], [-14.06, 5.05, 27.88]], "largest_force_eV_per_A": 0.037}, "run_times": ["structure search with the learned potential PET-MAD and D3 (186 atoms): 678 s on 16 vCPUs (AMD EPYC).", "r²SCAN+rVV10 potentials and edges of a bulk crystal in our DFT code, 2 runs (3 to 16 atoms): 6 to 11 s each on 16 vCPUs (AMD EPYC).", "HSE06 band edges of a bulk crystal in our DFT code, 2 runs (3 to 16 atoms): 8 to 16 s each on 16 vCPUs (AMD EPYC).", "r²SCAN+rVV10 relaxation of a slab in our DFT code, 5 runs (42 to 186 atoms): 58 to 578 s each on 16 vCPUs (Intel Xeon).", "r²SCAN+rVV10 single point of a slab in our DFT code, 5 runs (42 to 186 atoms): 25 to 182 s each on 16 vCPUs (Intel Xeon)."]}